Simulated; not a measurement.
{"property": "how strain changes a point defect's energies", "host": "wurtzite GaN", "formula": "GaN", "defect": "a vacancy of Ga paired with an interstitial F", "symbol": "v_Ga–F_i", "method": "Plane-wave PAW DFT, in a supercell of 300 sites with one k-point at Γ, Gaussian smearing of 0.01 eV and no symmetry, at 0 K and without vibrations, dispersion or spin–orbit coupling. Each charge starts from its own lowest site, structure and spin, which a search of many sites, rebonded shapes and random moves had found in r²SCAN and HSE06, without strain and with an older build. HSE06 relaxed the atoms to 0.005 eV/Å without strain, and to 0.01 at each strain of the series. DD-r²SCAN and r²SCAN each moved the atoms again, without strain. Each method has its own lattice and elastic constants, and its cutoff's middle is 510 eV in HSE06, 570 eV in DD-r²SCAN and 570 eV in r²SCAN. DD-r²SCAN is a dielectric-dependent global hybrid on r²SCAN, whose 18.4% of exact exchange is the inverse of r²SCAN's optical permittivity. G₀W₀ gives only the slope of the host's gap, on r²SCAN's orbitals and lattice and among 6×6×2 k-points, and warned that its gap or screening isn't converged. Each relaxed cell was searched for lower electronic states, with an open shell's net spin held. A strained one starts from the unstrained structure and magnetic order, so another form may come lower under strain. Dipoles come from the stress less the perfect supercell's, averaged over the defect's own symmetry. Charged formation energies have Kumagai and Oba's correction, with r²SCAN's static permittivity and its slope in the strain. Their dipoles take the band edge's own slope, in place of the program's estimated offset.", "known_error": "Against measurements, and as a share of their mean size, HSE06 missed the volumes of 12 dopants in Si, Ge, GaAs and diamond by 20% on average, the pressure shifts of 16 levels in Si, Ge, GaAs and InP by 19%, and the traceless dipoles of 6 defects in Si and diamond by 26%, with every clear sign right. Most of those levels' shifts are largely the band's own. No other host was checked, and so no oxide or nitride.", "definitions": "Strain and stress are positive in tension. The conventional cell's a lies along x and its b in the plane of x and y, and tensors are listed as xx, yy, zz, yz, xz and xy. The elastic dipole is minus the formation energy's slope in the strain, with the atoms' chemical potentials fixed. The relaxation volume is that energy's slope in the pressure, where 1 Å³ is 6.24 meV/GPa. It's the crystal's change of volume at a fixed number of sites. An atom's listed neighbours are only its nearest, and may leave out bonds that are over about a tenth longer. So these volumes and the series leave out the new site that a vacancy's atom may take elsewhere, which its formation volume and enthalpy would include. A charged defect's values depend on where its electrons go, and have the Fermi level tied to the valence band's top unless they name the conduction band. Where a strain splits either edge, dipoles and slopes take its mean, while the series takes the highest valence state and the lowest conduction one. Under biaxial strain the crystal is a film on the named plane with a free face, and under uniaxial stress a bar along the named direction with free sides, both by linear elasticity. Slopes are for the printed orientation under each equivalent plane or direction. The series takes at each sign the one that lowers the energy most, as if the defect could turn. Each charge is oriented and turned by itself, so the difference of two charges' printed slopes needn't be a level's. The values hold only for the printed form and its copies under the host's symmetry. Any form on an unlike site or along an unlike bond (basal instead of along c, or the reverse) wasn't strained, though it can lie close in energy and have slopes of the other sign.", "notes": ["By the search it can also take the charge -4, 0 and +1, at which it wasn't strained."], "host_crystal": {"space_group": "P6_3mc", "a_b_c_Å": {"HSE06": [3.185, 3.185, 5.178], "DD-r²SCAN": [3.171, 3.171, 5.157], "r²SCAN": [3.184, 3.184, 5.184]}, "volume_per_atom_Å3": {"HSE06": 11.37, "DD-r²SCAN": 11.23, "r²SCAN": 11.38}, "bulk_modulus_GPa": {"HSE06": 199, "DD-r²SCAN": 209, "r²SCAN": 196}, "elastic_constants_in_HSE06_GPa": {"C11": 368, "C12": 134, "C13": 96, "C33": 402, "C44": 101, "C66": 117}, "band_gap_eV": {"HSE06": 3.22, "DD-r²SCAN": 3.81, "r²SCAN": 2.37}, "gap_under_pressure_meV_per_GPa": {"HSE06": 38.6, "DD-r²SCAN": 37.6, "r²SCAN": 35.7, "G₀W₀": 46.2}, "dipole_to_add_per_unit_charge_for_the_conduction_band_in_HSE06_eV": [5.9, 5.9, 11.2, 0.0, 0.0, 0.0]}, "states": [{"charge": -1, "net_spin_μB": 1, "structure_in_HSE06": {"point_group_within_0.04_Å": "1", "in_words": "One F has 1 N at 1.43 Å, and lies 0.80 Å from a site of Ga, which in the perfect crystal has 4 neighbours at a mean 1.95 Å. The host's other largest moves are N by 0.34 Å. The largest moments, in μB, are 0.74 on N.", "nearest_atoms_Å": ["F 0.00 0.00 0.00", "N 1.25 -0.53 -0.46", "N -2.41 -0.54 -0.47"]}, "Bader_charges_and_volumes_in_HSE06": "F -0.41 e and 11.0 Å³; the perfect host's Ga +1.69 e and 9.1 Å³; the perfect host's N -1.69 e and 13.7 Å³", "elastic_dipole_eV": {"HSE06": [8.3, 9.0, 11.6, 1.0, -1.5, -2.1], "DD-r²SCAN": [8.1, 8.9, 11.6, 1.1, -1.6, -2.2], "r²SCAN": [7.4, 7.4, 10.5, 0.8, -1.7, -2.2]}, "relaxation_volume_Å3": {"HSE06": 7.8, "DD-r²SCAN": 7.3, "r²SCAN": 6.9}, "relaxation_volume_with_the_Fermi_level_at_the_conduction_band_Å3": {"HSE06": 1.6, "DD-r²SCAN": 1.3, "r²SCAN": 1.2}, "slopes_of_the_formation_energy": {"meV_per_%_of_biaxial_strain": {"(0 0 1)": {"HSE06": -117, "DD-r²SCAN": -113, "r²SCAN": -99}}, "meV_per_%_of_strain_under_uniaxial_stress": {"[1 0 0]": {"HSE06": -35, "DD-r²SCAN": -33, "r²SCAN": -34}, "[1 1 0]": {"HSE06": -18, "DD-r²SCAN": -16, "r²SCAN": -7}, "[0 1 0]": {"HSE06": -66, "DD-r²SCAN": -66, "r²SCAN": -59}}}}, {"charge": -2, "net_spin_μB": 0, "structure_in_HSE06": {"point_group_within_0.1_Å": "m", "in_words": "One F has 1 N at 1.43 Å, and lies 0.81 Å from a site of Ga, which in the perfect crystal has 4 neighbours at a mean 1.95 Å. The host's other largest moves are N by 0.37 Å.", "nearest_atoms_Å": ["F 0.00 0.00 0.00", "N 1.14 -0.66 -0.56", "N -0.70 0.41 2.49"]}, "Bader_charges_and_volumes_in_HSE06": "F -0.40 e and 10.9 Å³", "elastic_dipole_eV": {"HSE06": [10.9, 9.3, 12.3, 0.9, -1.6, -1.4], "DD-r²SCAN": [10.9, 9.0, 12.3, 1.0, -1.8, -1.6], "r²SCAN": [9.7, 7.9, 11.5, 1.0, -1.7, -1.5]}, "relaxation_volume_Å3": {"HSE06": 8.7, "DD-r²SCAN": 8.2, "r²SCAN": 7.9}, "relaxation_volume_with_the_Fermi_level_at_the_conduction_band_Å3": {"HSE06": -3.6, "DD-r²SCAN": -3.8, "r²SCAN": -3.5}, "slopes_of_the_formation_energy": {"meV_per_%_of_biaxial_strain": {"(0 0 1)": {"HSE06": -143, "DD-r²SCAN": -139, "r²SCAN": -122}}, "meV_per_%_of_strain_under_uniaxial_stress": {"[1 0 0], [0 1 0]": {"HSE06": -60, "DD-r²SCAN": -59, "r²SCAN": -53}, "[1 1 0]": {"HSE06": -27, "DD-r²SCAN": -23, "r²SCAN": -18}}}}], "levels": [{"transition": "(-1/-2)", "above_the_valence_band_eV": {"HSE06": 2.0, "DD-r²SCAN": 2.31, "r²SCAN": 1.54}, "growth_of_its_distance_from_the_valence_band_meV_per_GPa": {"HSE06": 6, "DD-r²SCAN": 6, "r²SCAN": 7}, "growth_of_its_distance_from_the_conduction_band_meV_per_GPa": {"HSE06": 33, "DD-r²SCAN": 32, "r²SCAN": 29}}], "agreement_of_the_methods": "Each of the defect's volumes and slopes has 3 methods. Of the 13 that aren't close to zero, they agree on every sign, and their range is a median 11% of the largest size. They agree on the order of the charges' volumes.", "series_in_HSE06": {"hydrostatic_pressure": {"volume_change_%": [-1.5, 0.0, 1.5], "pressure_GPa": [3.09, 0.0, -2.88], "band_gap_eV": [3.341, 3.225, 3.11], "charge_-1": {"change_in_formation_energy_meV": [140, 0, -148], "mean_distance_from_F_to_its_1_nearest_N_Å": [1.429, 1.432, 1.434]}, "charge_-2": {"change_in_formation_energy_meV": [158, 0, -164], "mean_distance_from_F_to_its_1_nearest_N_Å": [1.423, 1.425, 1.428]}, "(-1/-2)_above_the_valence_band_eV": [2.016, 1.998, 1.981]}, "biaxial_strain_on_(0 0 1)": {"strain_%": [-2.0, -1.0, 0.0, 1.0, 2.0], "stress_GPa": [-9.77, -4.71, 0.0, 4.37, 8.4], "volume_change_per_unit_strain": 1.52, "band_gap_eV": [3.321, 3.282, 3.225, 3.094, 2.944], "rise_of_the_valence_top_beyond_its_mean_slope_meV": [15, 4, 0, 62, 137], "charge_-1": {"change_in_formation_energy_meV": [177, 103, 0, -190, -415], "mean_distance_from_F_to_its_1_nearest_N_Å": [1.425, 1.429, 1.432, 1.435, 1.438]}, "charge_-2": {"change_in_formation_energy_meV": [217, 126, 0, -280, -614], "mean_distance_from_F_to_its_1_nearest_N_Å": [1.419, 1.422, 1.425, 1.429, 1.433]}, "(-1/-2)_above_the_valence_band_eV": [2.038, 2.021, 1.998, 1.908, 1.799]}, "uniaxial_stress_along_[1 0 0]_unless_another_is_named": {"strain_%": [-1.0, 0.0, 1.0], "stress_GPa": [-3.15, 0.0, 3.02], "volume_change_per_unit_strain": 0.52, "band_gap_eV": [3.206, 3.225, 3.166], "rise_of_the_valence_top_beyond_its_mean_slope_meV": [39, 0, 36], "charge_-1": {"direction": ["[1 1 0]", null, "[0 1 0]"], "change_in_formation_energy_meV": [-28, 0, -105], "mean_distance_from_F_to_its_1_nearest_N_Å": [1.431, 1.432, 1.433]}, "charge_-2": {"direction": ["[1 1 0]", null, "[1 0 0]"], "change_in_formation_energy_meV": [-57, 0, -135], "mean_distance_from_F_to_its_1_nearest_N_Å": [1.425, 1.425, 1.427]}, "(-1/-2)_above_the_valence_band_eV": [1.969, 1.998, 1.968]}}, "run_times": ["HSE06 relaxation and search for lower states of the perfect supercell, in the DFT code (300 atoms): 44 s on one H100.", "HSE06 relaxation and search for lower states, in the DFT code, 2 runs (300 atoms): 54 to 60 s each on one H200.", "HSE06 relaxations and searches for lower states under strain of the perfect supercell, in the DFT code, 5 runs (300 atoms): 83 to 145 s each on one H200.", "HSE06 relaxations and searches for lower states under strain, in the DFT code, 2 runs (300 atoms): 310 to 333 s each on one H200.", "DD-r²SCAN relaxation and search for lower states of the perfect supercell, in the DFT code (300 atoms): 58 s on one H200.", "DD-r²SCAN relaxation and search for lower states, in the DFT code, 2 runs (300 atoms): 62 to 66 s each on one H200.", "r²SCAN relaxation and search for lower states of the perfect supercell, in the DFT code (300 atoms): 103 s on 32 vCPUs (AMD EPYC).", "r²SCAN relaxation and search for lower states, in the DFT code, 2 runs (300 atoms): 123 to 209 s each on 32 vCPUs (AMD EPYC)."]}